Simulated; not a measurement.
{"formula": "Bi2ZnF12", "space_group": "P-1", "property": "lattice thermal conductivity", "of": {"temperature_K": 300}, "method": {"name": "the phonons' Boltzmann equation with three-phonon, four-phonon and isotope scattering, and wave-like tunnelling between branches, on forces from r²SCAN+rVV10", "program": "The DFT code, phono3py 4.13 and FourPhonon 1.3, with our own scripts for the force constants", "known_error": "Our test against measurement left out runs that failed such a check."}, "notes": ["The crystal is taken as perfectly ordered, and any mixing of its elements on one kind of site, as in a solid solution, would usually lower the conductivity, and greatly if their masses differ widely.", "Wavevectors q are in the reciprocal axes of the conventional cell.", "The vibrations are calculated without spin–orbit coupling, which can shift them with such heavy atoms.", "The remaining notes are on the crystal's structure and ground state.", "The gap of a halide in r²SCAN+rVV10 is typically 25 to 35% too narrow, by our tests."], "caution": "Some of these results are doubtful; see the notes after them.", "values": {"conductivity_W_per_m_K": null}, "structure": {"cell": {"a": 4.99, "b": 5.457, "c": 8.587, "alpha": 74.2, "beta": 89.67, "gamma": 63.41}, "sites": [["Bi", "2i", 0.2636, 0.518, 0.7262], ["Zn", "1a", 0, 0, 0], ["F", "2i", 0.0074, 0.2577, 0.127], ["F", "2i", 0.0521, 0.2469, 0.4632], ["F", "2i", 0.0594, 0.2593, 0.8004], ["F", "2i", 0.4497, 0.7513, 0.0583], ["F", "2i", 0.4444, 0.7496, 0.38], ["F", "2i", 0.4662, 0.7589, 0.7134]], "relaxed_in": "r²SCAN+rVV10", "starting_structure": "a guess, made by putting other elements into another crystal's structure, and relaxing or resizing it with learned potentials"}, "ground_state": {"method": "r²SCAN+rVV10", "program": "dft", "energy_above_hull_meV_per_atom": 0, "magnetic_order": "none"}, "notes_on_the_results": {"notes": ["The conductivity isn't settled, since much of the heat would pass by tunnelling between modes, which this method overestimates in a crystal of weakly bound layers, chains or molecules.", "The solution itself came to 1.34 W/(m K), as a mean over directions. That and the figures below may be far off, and count as no values. The force constants were fitted to the forces in 142 randomly displaced supercells, with Born charges found by perturbation theory with r²SCAN.", "By direction, the solution came to 1.40 W/(m K) along a, 1.52 along b and 1.13 along c, and its principal values are 1.08, 1.40 and 1.55. The lowest lies 4° from the normal to a and b. The lowest isn't settled, since much of it is tunnelling between modes, which this method overestimates across weakly bound layers or chains.", "The heat capacity is 2.63 MJ/(m³ K). In displacements as large as classical thermal motion's, the cubic forces are 19% of the harmonic ones. The strongest bonds set that figure, which says little of a loosely held atom. Over all the modes, most of which carry little heat, the phonons' widths are on average 4.4% of their frequencies. Four-phonon collisions make 15% of the scattering of those that carry the heat.", "Half of the heat is carried by phonons below 35 cm⁻¹, and nine tenths below 160, in a spectrum that reaches 613 and whose widest gap runs from 328 to 433. Half is carried by free paths of over 11 nm, in modes that hold 1.0% of the heat capacity. Half is carried by phonons that are faster than 1.6 km/s, and half by those that live longer than 5.8 ps. These medians follow whichever modes still carry the heat, so more scattering can raise them.", "By frequency, in steps of 25 cm⁻¹ from zero, the shares of the heat are 31, 38, 12, 2, 3, 3, 3, 2 and 1%, with 5% above 225. By branch, counted from the lowest at each wavevector, the first 6 carry 26, 27, 21, 3, 2 and 2%, and the other 39 together 18%.", "These are the 8 modes with the largest shares of the heat on this mesh of 495 wavevectors, each with its number of equivalent wavevectors, its frequency, speed and lifetime, and their joint share: branch 3 at q = (0, 1/9, 0), ×2, 26 cm⁻¹, 3.1 km/s, 18 ps, 2.4%; branch 3 at q = (1/11, 1/9, 0), ×2, 25 cm⁻¹, 3.1 km/s, 17 ps, 2.3%; branch 1 at q = (1/11, 0, 0), ×2, 13 cm⁻¹, 2.1 km/s, 35 ps, 2.0%; branch 2 at q = (1/11, 0, 0), ×2, 14 cm⁻¹, 2.1 km/s, 33 ps, 1.9%; branch 3 at q = (1/11, 0, 0), ×2, 19 cm⁻¹, 2.9 km/s, 16 ps, 1.8%; branch 2 at q = (1/11, 1/9, 0), ×2, 12 cm⁻¹, 1.8 km/s, 36 ps, 1.7%; branch 2 at q = (0, 1/9, 0), ×2, 15 cm⁻¹, 1.9 km/s, 29 ps, 1.4%; branch 1 at q = (0, 1/9, 0), ×2, 15 cm⁻¹, 1.9 km/s, 25 ps, 1.3%. The modes nearest Γ also stand for the longer waves that the mesh misses, so their shares, and those of the lowest frequencies, depend on the mesh.", "It would be 16% higher without four-phonon scattering, the same with one isotope of each element, and 1% lower by relaxation times, which treat every collision as resisting the flow. Tunnelling between modes gives 24% of it, or 0.32 W/(m K), which is left out of the shares of the heat above. Our own correction for the longest sound waves, which phono3py's mesh samples poorly, gives 10% of the conductivity. In grains of 100 nm, whose walls scatter every phonon, it is 1.18 W/(m K), or 88% as much. That includes 0.32 W/(m K) of tunnelling, which was calculated again with the walls' scattering added to the modes' widths. Of the heat in those grains, tunnelling aside, half is carried below 40 cm⁻¹ and nine tenths below 176, and the lowest three branches carry 70%. Tunnelling isn't calculated again for the mean values without four-phonon scattering and with one isotope of each element, but is held at 0.32 W/(m K).", "By the fitted force constants, the lowest optical mode at Γ is 65 cm⁻¹, with 71% of its kinetic energy on Bi and 29% on F; and the lowest mode of the waves that double the cell, at q = (0, 0, 1/2), is 25 cm⁻¹, moving the atoms mostly along b, with 61% of its kinetic energy on Bi, 29% on F and 11% on Zn. Under 40 cm⁻¹ the fit can be off by tens of cm⁻¹, and can hide a weak instability. A mode can be low because its atoms are heavy, so these shares needn't show which atom is held most loosely.", "At 300 K its phonons are strongly damped. Heat then also shifts their frequencies, which is left out, and can change the value by a third or more.", "A separate calculation of its harmonic spectrum, by frozen waves, found no imaginary mode at its own wavevectors."]}, "run_times": {"this_property": ["Drawing of randomly displaced supercells: 3 s on 4 vCPUs (AMD EPYC).", "r²SCAN+rVV10 single point, 132 runs: from 6 s (60 atoms, 2×2×2 k-mesh) to 18 s (75 atoms, 6 k-points) on 16 vCPUs (AMD EPYC), summing to 23 min.", "r²SCAN+rVV10 single point, 14 runs (45 atoms, 6 k-points): 19 to 21 s each on 4 vCPUs (AMD EPYC), summing to 4.7 min.", "r²SCAN DFPT permittivity and Born charges with their ground state (15 atoms, 80 k-points, further k-points of its own for the field's response): 25 s on 16 vCPUs (AMD EPYC).", "phono3py and FourPhonon, phonon Boltzmann transport with three-phonon scattering and randomly sampled four-phonon processes, after a fit of force constants to given forces (15 atoms, 495 three-phonon q-points): 8.6 min on 16 vCPUs (Intel Xeon).", "Together these used 8.9 vCPU-hours."]}}